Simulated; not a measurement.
{"title": "Native point defects in RuAl", "crystal": {"formula": "RuAl", "structure": "CsCl type", "space group": "Pm-3m (221)", "r²SCAN conventional cell's edges in Å, and its angles": [2.983, 2.983, 2.983, 90.0, 90.0, 90.0]}, "method": "Plane-wave PAW DFT in our DFT code, in a periodic cell of 108 sites, at the perfect crystal's lattice at 0 K, with no spin–orbit coupling or zero-point energy. The learned potential PET-MAD proposed the starting structures, and gives none of the values. Structures and vibrations are r²SCAN's, without spin, with 0.25 eV of Gaussian smearing and k-points about 0.25 Å⁻¹ apart. Energies are single points on an interpolated mesh that is three times as fine, extrapolated from 0.15 eV of smearing to none, each with a search for lower electronic and magnetic states at 0.35 Å⁻¹. PBEsol and RPBE take those structures, scaled to their own volumes of the crystal. The smooth cutoff's middle is 450 eV in r²SCAN and 360 eV in the others. Each energy is corrected to zero pressure, by r²SCAN's stress and bulk modulus. The vibrations of 1 higher form were run separately, in 2 minutes on an H100, and aren't among its listed runs.", "lab_check": "This method missed its lab check. The main method differed from the measured values of 12 energies of vacancies' formation and migration by 12% on average; 5 elements' activation energies of self-diffusion by 3% on average; 5 elements' diffusion coefficients at high temperatures by a factor of 6.9 on average (all too low); 7 tracers' activation energies in compounds by 27% on average (5 too high); and 4 tracers' diffusion coefficients in compounds by a factor of 110 on average (all too low). Those are in Al, Co, Cu, Mo, MoSi2, Ni2Si, Ni3Al, NiAl, TiAl and W, and we found no firm value for Ru, Rh or Ir. Only the compounds' tracers were outside our limits. Compounds were taken as exactly stoichiometric, though a slight excess of one element can move their energies by more than these misses.", "our_tests": "In r²SCAN, in five or six crystals of high symmetry, cells of over twice the size moved 24 single defects' formation energies by 2% on average (0.13 eV at most), and 10 vacancies' barriers by 2% (0.08 eV). One of those cells' 9 searches for an interstitial missed its lowest form, by 0.2 eV. Denser k-points moved such energies by under 1% on average, and prefactors by up to threefold. A second search, on another potential, repeated 20 of 20 defects' barriers, and VASP's single points differed on 13 by under 1% on average (0.04 eV at most). A search can still miss a lower form or route. ", "about": "Defects are dilute and in equilibrium, which a real film may be far from at 400 °C or less. All methods take their entropies from r²SCAN's classical harmonic vibrations, with any under 1.0 THz raised to that, and with an even thermal expansion to first order. Electrons' and spins' entropies are left out. A compound's formation energies are effective ones: the slope of the Arrhenius plot of a defect's number at 300 °C, at a fixed composition, which is about zero for the defect that holds an excess. An excess of either element is held in solution, though a real crystal may shed it as another phase. Lengths are in Å, volumes in Å³, charges in e and moments in μB. Bader charges are rough, and are left out where the program found their basins unstable.", "search": "Each unlike site's vacancy or antisite was shaken, and an extra atom was tried in the holes and as dumbbells. DFT relaxed the lowest few of each. A compound's vacancy may fall lower by taking in an atom of the other element, which isn't sought here.", "supercell": [[8.9491, 8.9491, 0.0], [8.9491, 0.0, 8.9491], [8.9491, -8.9491, 0.0]], "perfect crystal, in r²SCAN": {"Al": {"mean Bader charge": 2.12, "mean Bader volume": 4.7}, "Ru": {"mean Bader charge": -2.12, "mean Bader volume": 21.8}}, "sets of far-apart defects that keep the composition, eV": {"the vacancies of one formula unit": {"r²SCAN": 4.89, "PBEsol": 5.01, "RPBE": 4.51}, "one antisite of each kind": {"r²SCAN": 1.92, "PBEsol": 2.29, "RPBE": 2.11}, "Ru's vacancy and interstitial": {"r²SCAN": 6.75, "PBEsol": 7.08, "RPBE": 6.4}, "Al's vacancy and interstitial": {"r²SCAN": 8.88, "PBEsol": 8.99, "RPBE": 8.29}}, "defects": [{"defect": "Al vacancy", "stoichiometric": {"effective formation energy, eV": {"r²SCAN": 3.36, "PBEsol": 3.43, "RPBE": 3.1}, "log10 of its share of the sites at 400 °C": {"r²SCAN": -23.6, "PBEsol": -24.1, "RPBE": -21.6}}, "0.2 at.% more Al": {"effective formation energy, eV": {"r²SCAN": 3.84, "PBEsol": 4.0, "RPBE": 3.63}, "log10 of its share of the sites at 400 °C": {"r²SCAN": -25.5, "PBEsol": -26.8, "RPBE": -24.0}}, "0.2 at.% more Ru": {"effective formation energy, eV": {"r²SCAN": 2.88, "PBEsol": 2.86, "RPBE": 2.57}, "log10 of its share of the sites at 400 °C": {"r²SCAN": -21.6, "PBEsol": -21.4, "RPBE": -19.3}}, "r²SCAN relaxation volume": -4.8, "in r²SCAN": {"parts": [{"part": "Al vacancy", "neighbours": {"Ru": "8 at 2.49", "Al": "6 at 3.02"}, "neighbours in the perfect cell": {"Ru": "8 at 2.58", "Al": "6 at 2.98"}, "neighbours' mean Bader charges": {"Ru": -1.71, "Al": 2.09}}]}, "structure": {"elements, in order": "Al53Ru54", "positions": [[4.4718, -1.4888, 1.4915], [4.5086, 1.4915, 1.4915], [13.421, -7.4576, 4.4718], [13.4209, -4.4773, 1.4914], [7.4602, -4.477, 1.4915], [7.458, -1.4911, 1.4915], [7.456, -1.4931, 4.4761], [7.4594, 1.4915, 1.4915], [7.4581, 1.4916, 4.4741], [16.4092, -7.4574, 7.4601], [7.4581, 4.474, 1.4915], [16.4052, -4.4729, 4.476], [16.4095, -1.4887, 1.4915], [10.4408, -4.4404, 1.4917], [10.4408, -4.4772, 4.4719], [10.4407, -1.4897, 1.4915], [10.4406, -1.4911, 4.4741], [10.4407, -1.4889, 7.4602], [10.4407, 1.4915, 1.4915], [10.4406, 1.4915, 4.4728], [10.4405, 1.4913, 7.4234], [10.4406, 4.4727, 1.4915], [10.4407, 4.4742, 4.4741], [19.3897, -4.4772, 7.4602], [10.4404, 7.4236, 1.491], [19.3897, -1.489, 4.472], [13.4028, -4.4954, 4.4535], [13.4253, -4.473, 7.456], [13.4232, -1.491, 1.4914], [13.4253, -1.4931, 4.4761], [13.4027, -1.4706, 7.4785], [13.4219, 1.4915, 1.4915], [13.4232, 1.4917, 4.4741], [13.4211, 1.4915, 7.4601], [13.4232, 4.4741, 1.4916], [13.4251, 4.4761, 4.476], [13.4027, 4.4536, 7.4786], [13.4026, 7.4786, 4.4534], [22.3743, -1.493, 7.456], [16.4277, -4.4956, 7.4787], [16.4277, -1.4705, 4.4534], [16.4052, -1.493, 7.456], [16.3728, 1.4913, 1.4917], [16.4095, 1.4915, 4.4718], [16.4071, 1.4914, 7.458], [16.4276, 4.4537, 4.4537], [16.405, 4.4761, 7.456], [16.4274, 7.4783, 7.4782], [19.3897, -1.491, 7.458], [19.3897, 1.4918, 4.5086], [19.3898, 1.4915, 7.4593], [19.3898, 4.474, 7.458], [22.3724, 1.4916, 7.458], [0.052, 0.0523, 0.0517], [2.9862, -2.9776, -0.0031], [2.9304, 0.0526, 0.0524], [2.93, 0.0528, 2.9303], [2.9301, 2.9301, 0.0525], [5.9718, -5.9631, -0.0029], [5.9661, -2.983, -0.0045], [5.966, -2.9829, 2.9875], [5.9603, -0.0031, -0.0031], [5.9605, -0.003, 2.9861], [5.9659, -0.0045, 5.9659], [5.9604, 2.9861, -0.0031], [5.9604, 2.9862, 2.9861], [5.9661, 5.9661, -0.0045], [9.0018, -6.019, 0.0532], [9.0017, -6.0182, 2.9306], [8.9461, -2.9886, -0.0031], [8.9461, -2.9886, 2.9862], [8.9447, -2.9831, 5.9661], [8.9457, -0.0034, -0.0035], [8.9458, -0.0034, 2.9865], [8.9459, -0.0032, 5.9716], [8.9458, 2.9864, -0.0034], [8.9458, 2.9864, 2.9865], [8.9461, 2.9862, 5.9717], [8.9459, 5.9716, -0.0032], [8.9461, 5.9718, 2.986], [11.8798, -6.0186, 2.9304], [11.9354, -5.9629, 5.9603], [11.9353, -2.9887, -0.0031], [11.9354, -2.9886, 2.9861], [11.9367, -2.983, 5.9661], [11.9356, -0.0034, -0.0034], [11.9355, -0.0033, 2.9865], [11.9353, -0.0031, 5.9717], [11.9356, 2.9864, -0.0034], [11.9356, 2.9864, 2.9865], [11.9352, 2.9862, 5.9718], [11.9351, 5.9719, 2.986], [11.9367, 5.9661, 5.9661], [14.9152, -5.9615, 5.966], [14.9152, -2.983, 2.9874], [14.9153, -2.983, 5.966], [14.9209, -0.0031, -0.0032], [14.9206, -0.0031, 2.9862], [14.9153, -0.0045, 5.966], [14.9209, 2.9861, 2.9862], [14.9152, 2.9876, 5.966], [14.915, 5.966, 5.9659], [17.8937, -2.9831, 5.9661], [17.9512, 0.0525, 2.9304], [17.8951, -0.0031, 5.9602], [17.8951, 2.9862, 5.9605], [20.8843, -0.003, 5.9603]]}}, {"defect": "Ru vacancy", "stoichiometric": {"effective formation energy, eV": {"r²SCAN": 1.53, "PBEsol": 1.58, "RPBE": 1.4}, "log10 of its share of the sites at 400 °C": {"r²SCAN": -10.9, "PBEsol": -11.2, "RPBE": -9.9}}, "0.2 at.% more Al": {"effective formation energy, eV": {"r²SCAN": 1.05, "PBEsol": 1.01, "RPBE": 0.88}, "log10 of its share of the sites at 400 °C": {"r²SCAN": -8.9, "PBEsol": -8.5, "RPBE": -7.5}}, "0.2 at.% more Ru": {"effective formation energy, eV": {"r²SCAN": 2.01, "PBEsol": 2.16, "RPBE": 1.93}, "log10 of its share of the sites at 400 °C": {"r²SCAN": -12.8, "PBEsol": -13.9, "RPBE": -12.2}}, "r²SCAN relaxation volume": -1.8, "in r²SCAN": {"parts": [{"part": "Ru vacancy", "neighbours": {"Al": "8 at 2.59", "Ru": "6 at 2.98"}, "neighbours in the perfect cell": {"Al": "8 at 2.58", "Ru": "6 at 2.98"}, "neighbours' mean Bader charges": {"Al": 2.02, "Ru": -2.27}}]}, "structure": {"elements, in order": "Al54Ru53", "positions": [[10.443, -7.4555, 1.494], [4.4719, -1.4964, 1.4963], [4.4719, 1.4961, 1.4963], [13.4237, -7.4694, 4.4745], [13.4235, -4.4746, 1.4795], [7.4532, -4.4774, 1.496], [7.4635, -1.4856, 1.4857], [7.4529, -1.4962, 4.4773], [7.4634, 1.4856, 1.4856], [7.4527, 1.4964, 4.4772], [16.4041, -7.4552, 7.4556], [7.4532, 4.4774, 1.496], [16.4188, -4.4747, 4.4748], [16.4045, -1.4939, 1.4939], [10.4452, -4.4773, 1.4961], [10.4286, -4.4746, 4.4746], [10.4347, -1.4855, 1.4857], [10.4451, -1.4961, 4.4774], [10.4427, -1.4934, 7.455], [10.4348, 1.4854, 1.4856], [10.4453, 1.4961, 4.4773], [10.4432, 1.4934, 7.4553], [10.4451, 4.4773, 1.4961], [10.4286, 4.4744, 4.4747], [19.3944, -4.4773, 7.453], [10.4426, 7.4553, 1.4941], [19.3944, -1.4963, 4.472], [13.4236, -4.4745, 4.4745], [13.4234, -4.4743, 7.4697], [13.4264, -1.4964, 1.4963], [13.4238, -1.4798, 4.4745], [13.421, -1.4963, 7.4529], [13.4263, 1.4961, 1.4963], [13.4238, 1.4797, 4.4745], [13.421, 1.4961, 7.453], [13.4234, 4.4747, 1.4795], [13.4236, 4.4745, 4.4745], [13.4236, 4.4745, 7.4697], [13.4238, 7.4693, 4.4745], [22.3754, -1.4963, 7.4529], [16.4021, -4.4773, 7.4531], [16.4019, -1.4964, 4.472], [16.4125, -1.4856, 7.4635], [16.4043, 1.494, 1.4937], [16.4018, 1.4964, 4.472], [16.4125, 1.4855, 7.4635], [16.4187, 4.4744, 4.4746], [16.4021, 4.4773, 7.4531], [16.4043, 7.4554, 7.4553], [19.3839, -1.4855, 7.4634], [19.3945, 1.4962, 4.472], [19.3839, 1.4854, 7.4634], [19.3943, 4.4773, 7.453], [22.3753, 1.4962, 7.453], [2.9707, -2.9708, 0.0], [2.9791, -0.0004, 0.0001], [2.9711, -0.0001, 2.9712], [2.971, 2.9708, 0.0001], [5.9776, -5.9778, 0.0001], [5.9697, -2.9795, 0.0001], [5.966, -2.9834, 2.9832], [5.9597, -0.0001, 0.0001], [5.9696, 0.0, 2.9795], [5.978, 0.0, 5.978], [5.9696, 2.9795, 0.0001], [5.966, 2.9834, 2.9831], [5.9781, 5.978, 0.0001], [8.9493, -5.9704, -0.0001], [8.9492, -5.9782, 2.9711], [8.9492, -2.9891, 0.0], [8.9491, -2.9796, 2.9796], [8.949, -2.9711, 5.9781], [8.9491, 0.0, 0.0], [8.949, 0.0, 2.9894], [8.9487, 0.0004, 5.9702], [8.9492, 2.9891, -0.0001], [8.9491, 2.9795, 2.9795], [8.9491, 2.9708, 5.9783], [8.9492, 5.9706, -0.0001], [8.949, 5.9779, 2.9714], [11.9375, -5.9607, 2.9884], [11.9323, -5.9658, 5.966], [11.9285, -2.9796, 0.0], [11.9322, -2.9833, 2.9832], [11.9374, -2.9883, 5.9607], [11.9386, -0.0002, 0.0], [11.9287, -0.0001, 2.9797], [11.9205, -0.0001, 5.9778], [11.9285, 2.9795, 0.0], [11.9322, 2.9832, 2.9831], [11.9375, 2.9883, 5.9607], [11.9373, 5.9606, 2.9885], [11.9323, 5.9658, 5.9659], [14.9096, -5.9605, 5.9608], [14.9099, -2.9887, 2.9884], [14.9151, -2.9834, 5.966], [14.9191, -0.0001, 0.0001], [14.9272, 0.0, 2.9711], [14.9186, 0.0, 5.9695], [14.9098, 2.9886, 2.9883], [14.915, 2.9833, 5.966], [14.9099, 5.9605, 5.9607], [17.8982, -2.9796, 5.9698], [17.898, 0.0001, 2.9793], [17.8981, 0.0, 5.9596], [17.8983, 2.9795, 5.9697], [20.8779, -0.0001, 5.9695]]}}, {"defect": "Al on Ru's site", "stoichiometric": {"effective formation energy, eV": {"r²SCAN": 0.96, "PBEsol": 1.15, "RPBE": 1.06}, "log10 of its share of the sites at 400 °C": {"r²SCAN": -6.7, "PBEsol": -8.1, "RPBE": -7.4}}, "0.2 at.% more Al": {"effective formation energy, eV": {"r²SCAN": 0.0, "PBEsol": 0.0, "RPBE": 0.0}, "log10 of its share of the sites at 400 °C": {"r²SCAN": -2.7, "PBEsol": -2.7, "RPBE": -2.7}}, "0.2 at.% more Ru": {"effective formation energy, eV": {"r²SCAN": 1.92, "PBEsol": 2.29, "RPBE": 2.11}, "log10 of its share of the sites at 400 °C": {"r²SCAN": -10.6, "PBEsol": -13.4, "RPBE": -12.0}}, "r²SCAN relaxation volume": 2.9, "in r²SCAN": {"parts": [{"part": "Al on Ru's site", "neighbours": {"Al": "8 at 2.72", "Ru": "6 at 2.88"}, "Bader charge": 0.76, "Bader volume": 11.2}]}, "structure": {"elements, in order": "Al55Ru53", "positions": [[10.5182, -7.3799, 1.5692], [4.464, -1.4866, 1.4867], [4.464, 1.4862, 1.4863], [13.4236, -7.4667, 4.4746], [13.4236, -4.4748, 1.4823], [7.4631, -4.4854, 1.4862], [7.4629, -1.4863, 1.4863], [7.4627, -1.4865, 4.485], [7.463, 1.4862, 1.4862], [7.4623, 1.4866, 4.4852], [16.3281, -7.3796, 7.3792], [7.4629, 4.4849, 1.4863], [16.4158, -4.4749, 4.4746], [16.3292, -1.5699, 1.5693], [10.4353, -4.4853, 1.4861], [10.4317, -4.4744, 4.4746], [10.4353, -1.4862, 1.4862], [10.4353, -1.4863, 4.4852], [10.5184, -1.5689, 7.3794], [10.4355, 1.4861, 1.4862], [10.4356, 1.4861, 4.4853], [10.519, 1.5687, 7.3795], [10.4354, 4.4852, 1.4866], [10.4316, 4.4744, 4.4748], [19.3848, -4.4856, 7.4628], [10.518, 7.3798, 1.5698], [19.3845, -1.4864, 4.4637], [13.4234, -4.4745, 4.4743], [13.4234, -4.4742, 7.4668], [13.4347, -1.4864, 1.4863], [13.424, -1.4826, 4.4741], [13.413, -1.4864, 7.4626], [13.4343, 1.4864, 1.4864], [13.4238, 1.4824, 4.4744], [13.413, 1.486, 7.4628], [13.4232, 4.4749, 1.4824], [13.4237, 4.4745, 4.4746], [13.4237, 4.4744, 7.4667], [13.4236, 7.4664, 4.4744], [22.3838, -1.4865, 7.4629], [16.4116, -4.4855, 7.4627], [16.4118, -1.4865, 4.4637], [16.4118, -1.4863, 7.4628], [16.3288, 1.5699, 1.5693], [16.4119, 1.4867, 4.4638], [16.412, 1.4862, 7.4629], [16.4159, 4.4745, 4.4745], [16.4117, 4.4851, 7.4628], [16.3287, 7.3796, 7.3797], [19.3845, -1.4864, 7.4628], [19.3846, 1.4863, 4.4639], [19.3845, 1.4863, 7.4628], [19.3847, 4.4853, 7.4626], [22.3837, 1.4864, 7.4627], [-0.0004, -0.0001, -0.0003], [2.9865, -2.9866, 0.0], [2.8795, -0.0006, 0.0004], [2.9873, 0.0001, 2.9873], [2.9873, 2.9869, 0.0001], [5.9616, -5.9615, 0.0003], [5.9722, -2.9767, 0.0], [5.9714, -2.978, 2.9777], [5.9581, -0.0001, 0.0], [5.9723, -0.0001, 2.9768], [5.9618, -0.0003, 5.9616], [5.9724, 2.9766, 0.0], [5.9711, 2.9777, 2.9776], [5.962, 5.9616, 0.0002], [8.9491, -6.0703, -0.0007], [8.9494, -5.9617, 2.9873], [8.9491, -2.9912, -0.0002], [8.9492, -2.9769, 2.9768], [8.9489, -2.987, 5.9621], [8.9492, -0.0001, -0.0001], [8.9491, 0.0001, 2.9911], [8.9484, 0.0003, 6.0696], [8.9493, 2.9911, 0.0], [8.9492, 2.9765, 2.977], [8.9492, 2.9869, 5.9622], [8.9493, 6.0693, -0.0002], [8.9489, 5.9615, 2.9875], [11.9559, -5.9423, 3.0069], [11.9269, -5.9714, 5.9713], [11.926, -2.9769, 0.0], [11.9269, -2.9778, 2.9775], [11.9562, -3.0069, 5.942], [11.9404, -0.0001, -0.0002], [11.9261, -0.0002, 2.9766], [11.9368, -0.0003, 5.9615], [11.9259, 2.9768, 0.0], [11.927, 2.9777, 2.9778], [11.9564, 3.007, 5.942], [11.956, 5.942, 3.0072], [11.9269, 5.9713, 5.9714], [14.8907, -5.9416, 5.9417], [14.8912, -3.0074, 3.0069], [14.9205, -2.9778, 5.9711], [15.0198, 0.0001, 0.0003], [14.9113, 0.0002, 2.9869], [14.9216, 0.0, 5.972], [14.8911, 3.0072, 3.0069], [14.9205, 2.9777, 5.9712], [14.8911, 5.9419, 5.942], [17.8981, -2.977, 5.9724], [17.8978, 0.0002, 2.8791], [17.8982, 0.0, 5.9579], [17.8983, 2.9769, 5.9722], [20.875, -0.0001, 5.9724]]}}, {"defect": "Ru on Al's site", "stoichiometric": {"effective formation energy, eV": {"r²SCAN": 0.96, "PBEsol": 1.15, "RPBE": 1.06}, "log10 of its share of the sites at 400 °C": {"r²SCAN": -6.7, "PBEsol": -8.1, "RPBE": -7.4}}, "0.2 at.% more Al": {"effective formation energy, eV": {"r²SCAN": 1.92, "PBEsol": 2.29, "RPBE": 2.11}, "log10 of its share of the sites at 400 °C": {"r²SCAN": -10.6, "PBEsol": -13.4, "RPBE": -12.0}}, "0.2 at.% more Ru": {"effective formation energy, eV": {"r²SCAN": 0.0, "PBEsol": 0.0, "RPBE": 0.0}, "log10 of its share of the sites at 400 °C": {"r²SCAN": -2.7, "PBEsol": -2.7, "RPBE": -2.7}}, "r²SCAN relaxation volume": 2.4, "in r²SCAN": {"parts": [{"part": "Ru on Al's site", "neighbours": {"Ru": "8 at 2.59", "Al": "6 at 2.98"}, "Bader charge": 0.07, "Bader volume": 13.8, "moment": 1.42}]}, "structure": {"elements, in order": "Al53Ru55", "positions": [[4.4818, -1.4985, 1.4915], [4.4749, 1.4924, 1.4916], [13.4304, -7.4569, 4.4814], [13.4302, -4.468, 1.4915], [7.4507, -4.4676, 1.4915], [7.4584, -1.4906, 1.4916], [7.4608, -1.4881, 4.4714], [7.4537, 1.4916, 1.4915], [7.4589, 1.4914, 4.4737], [16.3993, -7.4569, 7.4503], [7.4591, 4.474, 1.4916], [16.4102, -4.4777, 4.4713], [16.3993, -1.4991, 1.4917], [10.4412, -4.4744, 1.4915], [10.441, -4.4678, 4.4814], [10.4406, -1.4956, 1.4916], [10.4405, -1.49, 4.4735], [10.4411, -1.4987, 7.4501], [10.4402, 1.4914, 1.4912], [10.4405, 1.4914, 4.4789], [10.4414, 1.4923, 7.4571], [10.4405, 4.4787, 1.4915], [10.4405, 4.4737, 4.4732], [19.3901, -4.4677, 7.451], [10.4412, 7.4571, 1.4918], [19.3901, -1.4987, 4.4818], [13.438, -4.4603, 4.4891], [13.4199, -4.4776, 7.461], [13.423, -1.49, 1.4917], [13.4205, -1.4879, 4.4711], [13.4393, -1.5069, 7.4423], [13.428, 1.4914, 1.4914], [13.4227, 1.4913, 4.4732], [13.4305, 1.4921, 7.4508], [13.4223, 4.4735, 1.4916], [13.4202, 4.4712, 4.4708], [13.4383, 4.4893, 7.4432], [13.4389, 7.4425, 4.49], [22.3698, -1.4879, 7.4608], [16.3916, -4.4592, 7.4424], [16.3908, -1.5075, 4.4908], [16.4097, -1.4882, 7.4606], [16.4061, 1.4925, 1.4915], [16.3994, 1.4923, 4.482], [16.4079, 1.4911, 7.4585], [16.3917, 4.4897, 4.4898], [16.4102, 4.4719, 7.4608], [16.3904, 7.4412, 7.4411], [19.3894, -1.4903, 7.4586], [19.3903, 1.4924, 4.4752], [19.3895, 1.4914, 7.454], [19.3897, 4.4739, 7.4589], [22.3718, 1.4912, 7.459], [-0.007, -0.0067, -0.0073], [2.9847, -2.9728, -0.0015], [2.9896, -0.0059, -0.0061], [2.9898, -0.0061, 2.9898], [2.9894, 2.9894, -0.006], [5.9757, -5.9641, -0.0017], [5.9661, -2.9832, 0.0008], [5.966, -2.983, 2.9823], [5.9561, -0.0012, -0.0014], [5.9562, -0.0013, 2.9846], [5.9659, 0.0011, 5.9658], [5.957, 2.9848, -0.0016], [5.9569, 2.9847, 2.9846], [5.9658, 5.9658, 0.0009], [8.9433, -5.9597, -0.0061], [8.943, -5.9594, 2.9895], [8.9476, -2.9928, -0.0014], [8.9477, -2.9928, 2.9846], [8.9501, -2.9831, 5.9657], [8.9488, -0.0003, 0.0001], [8.949, 0.0, 2.9829], [8.9476, -0.0014, 5.9766], [8.949, 2.9831, -0.0001], [8.9492, 2.9829, 2.983], [8.9477, 2.9848, 5.9759], [8.9477, 5.9768, -0.0016], [8.9476, 5.9765, 2.9848], [11.9379, -5.9603, 2.9887], [11.9336, -5.9645, 5.957], [11.9339, -2.9921, -0.0015], [11.9337, -2.9924, 2.9846], [11.9315, -2.983, 5.9658], [11.932, -0.0001, 0.0001], [11.9319, 0.0002, 2.9828], [11.9339, -0.0014, 5.9761], [11.932, 2.9829, 0.0002], [11.9318, 2.9827, 2.9828], [11.934, 2.9849, 5.9752], [11.9339, 5.976, 2.9847], [11.9314, 5.9659, 5.9663], [14.915, -5.9667, 5.9661], [14.9148, -2.9834, 2.9824], [14.9148, -2.9835, 5.966], [14.9259, -0.0016, -0.0015], [14.9258, -0.0014, 2.9846], [14.915, 0.0011, 5.9661], [14.9249, 2.9848, 2.9847], [14.915, 2.9825, 5.9663], [14.9146, 5.9656, 5.9658], [17.8992, -2.9832, 5.9663], [17.8917, -0.0063, 2.99], [17.8968, -0.0014, 5.9556], [17.8967, 2.9848, 5.9566], [20.8827, -0.0014, 5.9565], [10.4376, -7.4608, 1.4901]]}}, {"defect": "Al on Ru's site and Ru interstitial, which the Al interstitial can turn into", "stoichiometric": {"effective formation energy, eV": {"r²SCAN": 5.19, "PBEsol": 5.56, "RPBE": 5.05}, "log10 of its share of the sites at 400 °C": {"r²SCAN": -35.9, "PBEsol": -38.7, "RPBE": -34.9}}, "0.2 at.% more Al": {"effective formation energy, eV": {"r²SCAN": 4.7, "PBEsol": 4.99, "RPBE": 4.52}, "log10 of its share of the sites at 400 °C": {"r²SCAN": -33.9, "PBEsol": -36.0, "RPBE": -32.5}}, "0.2 at.% more Ru": {"effective formation energy, eV": {"r²SCAN": 5.67, "PBEsol": 6.14, "RPBE": 5.58}, "log10 of its share of the sites at 400 °C": {"r²SCAN": -37.9, "PBEsol": -41.4, "RPBE": -37.2}}, "r²SCAN relaxation volume": 25.5, "in r²SCAN": {"parts": [{"part": "Al on Ru's site", "neighbours": {"Ru": "1 at 2.22, 1 at 2.38, 4 at 2.89", "Al": "4 at 2.53"}, "Bader charge": 1.64, "Bader volume": 6.7}, {"part": "Ru interstitial", "neighbours": {"Al": "1 at 2.22, 4 at 2.41", "Ru": "1 at 2.28"}, "Bader charge": -2.18, "Bader volume": 21.6}], "dumbbell": "Ru and Ru share Ru's site, 2.28 Å apart along about ⟨100⟩.", "the parts' distances from each other, from an antisite's lattice site": [1.61], "other atoms far off any site, with that distance": [["Ru", 0.91], ["Al", 0.6]]}, "structure": {"elements, in order": "Al55Ru54", "positions": [[10.4498, -7.2489, 1.7001], [4.562, -1.6684, 1.6681], [4.5618, 1.6682, 1.668], [13.4111, -7.4778, 4.4625], [13.4112, -4.4864, 1.4712], [7.4718, -4.4901, 1.4719], [7.4997, -1.5505, 1.5505], [7.4717, -1.4721, 4.4899], [7.4996, 1.5505, 1.5505], [7.4716, 1.472, 4.4898], [16.2598, -7.3195, 7.3189], [7.4716, 4.4899, 1.4719], [16.4306, -4.4748, 4.4744], [16.2597, -1.6303, 1.6298], [10.4401, -4.4962, 1.4695], [10.4315, -4.4744, 4.4746], [10.4356, -1.4812, 1.4811], [10.4402, -1.4697, 4.4961], [10.4496, -1.6992, 7.2498], [10.4356, 1.4811, 1.4811], [10.4402, 1.4697, 4.496], [10.4497, 1.6994, 7.2493], [10.4402, 4.4961, 1.4696], [10.4315, 4.4745, 4.4745], [19.3892, -4.4963, 7.4794], [10.4497, 7.2491, 1.6996], [19.3892, -1.4696, 4.4527], [13.4035, -4.4744, 4.4746], [13.4113, -4.4628, 7.4775], [13.4016, -1.4949, 1.4947], [13.4113, -1.4716, 4.4862], [13.5113, -1.6685, 7.2806], [13.4016, 1.4948, 1.4948], [13.4113, 1.4714, 4.4862], [13.5112, 1.6683, 7.2806], [13.4113, 4.4863, 1.4713], [13.4035, 4.4747, 4.4747], [13.4112, 4.4627, 7.4776], [13.4111, 7.4776, 4.4626], [22.3506, -1.4948, 7.4542], [16.421, -4.4902, 7.477], [16.4209, -1.472, 4.4589], [16.4489, -1.5508, 7.3983], [16.2594, 1.6304, 1.6303], [16.4209, 1.472, 4.459], [16.4488, 1.5507, 7.3984], [16.4306, 4.4748, 4.4747], [16.4208, 4.49, 7.477], [16.2601, 7.3196, 7.3194], [19.3847, -1.4812, 7.4678], [19.3893, 1.4696, 4.4529], [19.3847, 1.4812, 7.4679], [19.3893, 4.4962, 7.4795], [22.3507, 1.4948, 7.4541], [-0.6033, 0.0009, 0.0012], [2.9999, -2.8706, -0.0001], [3.8935, -0.0003, -0.0005], [2.9996, -0.0001, 2.8701], [2.9997, 2.8702, -0.0001], [5.9416, -5.9491, -0.0002], [5.9995, -2.98, -0.0001], [6.0135, -3.0302, 3.0301], [6.1675, -0.0001, -0.0003], [5.9993, 0.0, 2.9799], [5.9415, -0.0001, 5.9489], [5.9994, 2.9799, -0.0001], [6.0133, 3.0301, 3.0301], [5.9416, 5.949, -0.0002], [8.9446, -6.1182, 0.0], [8.9172, -5.9286, 3.0205], [8.9609, -3.007, -0.0001], [8.9747, -2.9868, 2.9867], [8.9174, -3.0201, 5.9289], [8.8996, -0.0001, -0.0002], [8.9609, 0.0, 3.007], [8.9444, 0.0, 6.117], [8.9609, 3.007, -0.0001], [8.9747, 2.9867, 2.9867], [8.9173, 3.0202, 5.9287], [8.9444, 6.1173, 0.0], [8.9172, 5.9287, 3.0203], [11.9482, -5.909, 3.04], [11.9179, -5.9743, 5.9742], [11.9197, -3.0016, -0.0001], [11.9179, -2.9748, 2.9747], [11.9479, -3.0397, 5.9094], [11.9158, 0.0, 0.0], [11.9198, -0.0001, 3.0015], [11.9491, 0.0, 6.0784], [11.9198, 3.0015, -0.0001], [11.9179, 2.9748, 2.9747], [11.948, 3.0398, 5.9091], [11.9481, 5.9091, 3.0398], [11.9179, 5.9743, 5.9742], [14.8604, -5.9262, 5.9259], [14.8604, -3.0232, 3.023], [14.9627, -3.0304, 5.9187], [14.9153, 0.0, 0.0], [14.8907, -0.0001, 3.0], [14.9486, 0.0, 5.969], [14.8603, 3.0232, 3.0232], [14.9626, 3.0303, 5.9188], [14.8605, 5.9262, 5.9261], [17.9238, -2.9869, 5.9621], [17.8937, 0.0, 2.8308], [17.91, 0.0, 5.942], [17.9238, 2.9869, 5.9622], [20.8687, 0.0, 5.9475], [1.6134, 0.0006, 0.0009]]}}, {"defect": "Al interstitial", "stoichiometric": {"effective formation energy, eV": {"r²SCAN": 5.52, "PBEsol": 5.56, "RPBE": 5.19}, "log10 of its share of the sites at 400 °C": {"r²SCAN": -37.6, "PBEsol": -37.9, "RPBE": -35.1}}, "0.2 at.% more Al": {"effective formation energy, eV": {"r²SCAN": 5.04, "PBEsol": 4.98, "RPBE": 4.66}, "log10 of its share of the sites at 400 °C": {"r²SCAN": -35.6, "PBEsol": -35.2, "RPBE": -32.8}}, "0.2 at.% more Ru": {"effective formation energy, eV": {"r²SCAN": 6.0, "PBEsol": 6.13, "RPBE": 5.72}, "log10 of its share of the sites at 400 °C": {"r²SCAN": -39.6, "PBEsol": -40.6, "RPBE": -37.5}}, "r²SCAN relaxation volume": 22.3, "in r²SCAN": {"parts": [{"part": "Al interstitial", "neighbours": {"Al": "1 at 2.14, 2 at 2.50", "Ru": "2 at 2.21, 4 at 2.66"}}], "dumbbell": "Al and Al share Al's site, 2.14 Å apart along about ⟨110⟩.", "other atoms far off any site, with that distance": [["Al", 1.07]]}}, {"defect": "Ru interstitial", "stoichiometric": {"effective formation energy, eV": {"r²SCAN": 5.21, "PBEsol": 5.49, "RPBE": 5.0}, "log10 of its share of the sites at 400 °C": {"r²SCAN": -36.8, "PBEsol": -38.9, "RPBE": -35.1}}, "0.2 at.% more Al": {"effective formation energy, eV": {"r²SCAN": 5.69, "PBEsol": 6.07, "RPBE": 5.52}, "log10 of its share of the sites at 400 °C": {"r²SCAN": -38.8, "PBEsol": -41.5, "RPBE": -37.5}}, "0.2 at.% more Ru": {"effective formation energy, eV": {"r²SCAN": 4.73, "PBEsol": 4.92, "RPBE": 4.47}, "log10 of its share of the sites at 400 °C": {"r²SCAN": -34.8, "PBEsol": -36.2, "RPBE": -32.8}}, "r²SCAN relaxation volume": 26.3, "in r²SCAN": {"parts": [{"part": "Ru interstitial", "neighbours": {"Ru": "1 at 2.24, 1 at 2.29", "Al": "4 at 2.43"}, "Bader charge": -1.39, "Bader volume": 18.7}], "dumbbell": "Ru and Ru share Ru's site, 2.24 Å apart along about ⟨010⟩.", "other atoms far off any site, with that distance": [["Ru", 1.12]]}, "structure": {"elements, in order": "Al54Ru55", "positions": [[4.4746, -1.4916, 1.5032], [4.4593, 1.5078, 1.5154], [13.4084, -7.4413, 4.45], [13.4084, -4.4909, 1.5155], [7.2585, -4.3874, 1.2918], [7.3444, -1.4383, 1.378], [7.3444, -1.4383, 4.5875], [7.4637, 1.4956, 1.4973], [7.4637, 1.4956, 4.468], [16.4309, -7.4413, 7.4725], [7.4639, 4.4704, 1.4974], [16.413, -4.4787, 4.468], [16.2936, -1.5447, 1.378], [10.6399, -4.3875, 1.292], [10.6398, -4.3875, 4.6734], [10.5539, -1.4383, 1.3779], [10.5539, -1.4382, 4.5875], [10.4286, -1.4915, 7.4572], [10.4345, 1.4956, 1.4973], [10.4345, 1.4956, 4.468], [10.4164, 1.5078, 7.4725], [10.4345, 4.4704, 1.4974], [10.4345, 4.4705, 4.468], [19.3656, -4.4909, 7.4725], [10.5538, 7.4044, 1.3781], [19.5029, -1.5448, 4.5874], [13.4084, -4.4909, 4.4499], [13.4236, -4.5008, 7.4573], [13.4237, -1.4915, 1.5032], [13.4237, -1.4915, 4.4622], [13.4237, -1.4915, 7.4572], [13.439, 1.5078, 1.5155], [13.439, 1.5078, 4.4499], [13.4238, 1.5178, 7.4573], [13.439, 4.4582, 1.5154], [13.439, 4.4582, 4.45], [13.4237, 4.4482, 7.4572], [13.4237, 7.4575, 4.4622], [22.3727, -1.4915, 7.4573], [16.4309, -4.4909, 7.4725], [16.2935, -1.5448, 4.5874], [16.4187, -1.4916, 7.4572], [16.2074, 1.4044, 1.2919], [16.2076, 1.4043, 4.6734], [16.4309, 1.5078, 7.442], [16.2076, 4.5617, 4.6736], [16.431, 4.4582, 7.442], [16.4188, 7.4576, 7.4573], [19.3778, -1.4915, 7.4573], [19.5887, 1.4043, 4.6733], [19.3656, 1.5077, 7.442], [19.3655, 4.4582, 7.442], [22.3728, 1.5177, 7.4572], [10.6398, -7.5447, 1.2919], [0.0, -0.0219, 0.0189], [3.0028, -3.0255, -0.0201], [3.0421, -0.034, -0.0594], [2.9638, -0.0218, 2.9827], [3.0278, 2.983, -0.045], [5.9214, -5.9661, -0.0451], [5.907, -2.9491, -0.0594], [5.9855, -2.9613, 2.9827], [5.9463, 0.0424, -0.0201], [5.9542, 0.0219, 2.9827], [5.9463, 0.0425, 5.9855], [5.9771, 2.9831, 0.0106], [5.9519, 2.9829, 2.9827], [5.9463, 5.9235, -0.0201], [8.9492, -5.966, 0.1817], [8.949, -4.8457, 2.9827], [8.9492, -2.9613, 0.0189], [8.9493, -2.5516, 2.9827], [8.9492, -2.9612, 5.9465], [8.9491, 0.0219, -0.0122], [8.9491, -0.0696, 2.9826], [8.9491, 0.0219, 5.9776], [8.9491, 2.983, -0.0146], [8.9491, 2.9829, 2.9827], [8.9491, 2.983, 5.98], [8.9492, 5.9441, -0.0122], [8.9491, 6.0359, 2.9826], [11.75, -5.966, 2.9827], [11.9768, -5.9661, 6.0104], [11.9913, -2.9491, -0.0594], [11.9129, -2.9612, 2.9827], [11.9913, -2.9491, 6.0248], [11.952, 0.0425, -0.0201], [11.944, 0.0219, 2.9827], [11.952, 0.0426, 5.9855], [11.9212, 2.9829, 0.0106], [11.9464, 2.9831, 2.9827], [11.9212, 2.9829, 5.9548], [11.9441, 5.9441, 2.9827], [11.952, 5.9236, 5.9856], [14.9261, -5.9661, 5.9548], [14.9033, -3.005, 2.9827], [14.8954, -3.0256, 5.9855], [14.8561, -0.034, -0.0594], [14.9344, -0.0219, 2.9827], [14.8561, -0.034, 6.0248], [15.0974, 2.9831, 2.9827], [14.8705, 2.983, 6.0104], [14.8561, 6.0, 6.0249], [17.8983, -3.005, 5.9777], [17.8983, -0.4311, 2.9828], [17.8982, -0.0219, 5.9466], [17.8982, 2.983, 5.7838], [20.9403, -0.034, 6.0247], [8.9491, -7.0861, 2.9825]]}}], "doubts": ["Some of these results are doubtful; see the notes after them."], "notes_on_the_results": {"doubts": ["The search found other magnetic states, lower by up to 0.48 eV in r²SCAN, 0.15 eV in PBEsol and 0.24 eV in RPBE. Their energies are used, but their structures weren't relaxed again. r²SCAN tends to overstate metals' magnetism."]}, "run_times": ["r²SCAN relaxation of the crystal, and its stresses in each functional, in our DFT code (2 atoms): 25 s on 16 vCPUs (AMD EPYC).", "r²SCAN relaxation in our DFT code (108 atoms): 8 s on 16 vCPUs (AMD EPYC).", "r²SCAN single point, with a search for lower electronic states, in our DFT code, 8 runs (107 to 109 atoms): 26 to 59 s each on one H200.", "PBEsol single point, with a search for lower electronic states, in our DFT code, 8 runs (107 to 109 atoms): 12 to 20 s each on one H200.", "RPBE single point, with a search for lower electronic states, in our DFT code, 8 runs (107 to 109 atoms): 13 to 30 s each on one H200.", "r²SCAN vibrations in our DFT code, 8 runs (107 to 109 atoms): 10 to 94 s each on one H200.", "search for forms on a learned potential, 6 runs (107 to 109 atoms): 22 to 137 s each on 16 vCPUs (AMD EPYC, Intel Xeon).", "r²SCAN single points on proposed structures in our DFT code, 6 runs (107 to 109 atoms): 22 to 55 s each on 16 vCPUs (AMD EPYC).", "r²SCAN relaxation in our DFT code, 8 runs (107 to 109 atoms): 8 to 11 s each on one H200."]}